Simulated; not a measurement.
{"material": "amorphous Si₆₆Al₂₆Ta₈ oxynitride with 35% N", "family": "silicate, aluminate and oxynitride glasses", "design": {"Al": 26, "Mg": 0, "Sr": 0, "La": 0, "Y": 0, "Sc": 0, "Ta": 8, "Ti": 0, "nitrogen": 35}, "nominal_atomic_percent": {"Si": 25.14, "Al": 9.9, "Ta": 3.05, "O": 40.24, "N": 21.67}, "method": "One small cell of this glass, which a learned potential quenched from the melt. r²SCAN in the DFT code relaxed the atoms without spin, in a cell whose volume the potential had set, and HSE06 was run on the result. A gap lies between a cell's highest filled and lowest empty levels at Γ, so tail and defect states count. The formation energy is from the elements' crystals and O₂ and N₂ molecules, with no correction. The quench is many orders of magnitude faster than any real melt's, and the glass has no hydrogen or pores, so a deposited film may be denser or lighter. This composition may crystallise, unmix or lose nitrogen when it is really melted.", "check_against_measurements": "None of these values has been checked against measurements.", "atoms_in_the_cell": {"Al": 8, "N": 18, "O": 32, "Si": 21, "Ta": 2}, "shows_crystalline_order": false, "formation_energy_ev_per_atom": -2.176, "r2scan_gap_ev": 3.083, "hse06_gap_ev": 4.055, "relaxation": {"converged": true, "steps": 6, "energy_change_ev": -0.173, "largest_force_left_ev_per_angstrom": 0.04}, "structure_from_the_learned_potential": {"cubic_cell_side_angstrom": 10.109, "positions_angstrom": {"Al": [[3.896, 6.183, 4.855], [5.138, 1.052, 1.058], [8.71, 0.883, 5.071], [2.107, 7.941, 3.856], [4.13, 5.701, 9.664], [3.07, 0.674, 3.359], [1.566, 5.63, 6.353], [6.506, 4.239, 8.494]], "N": [[2.394, 5.833, 0.537], [4.587, 4.234, 8.618], [3.031, 4.446, 5.668], [8.402, 6.404, 4.072], [9.826, 6.685, 9.728], [7.516, 4.824, 10.002], [7.221, 7.654, 9.005], [8.22, 0.326, 9.368], [4.553, 7.119, 8.5], [0.262, 4.458, 6.931], [0.566, 4.573, 4.298], [7.269, 7.932, 6.361], [3.729, 0.626, 9.897], [6.844, 8.77, 3.484], [2.801, 9.433, 4.566], [3.46, 9.356, 7.325], [4.872, 0.814, 2.829], [1.944, 8.635, 9.444]], "O": [[9.647, 2.193, 8.199], [8.782, 9.839, 1.787], [2.333, 9.949, 1.954], [7.288, 1.2, 4.195], [0.495, 4.124, 9.719], [5.844, 9.925, 8.407], [8.751, 2.354, 0.961], [4.44, 1.676, 7.292], [2.162, 6.814, 5.249], [2.367, 2.223, 3.969], [7.852, 7.312, 1.395], [6.553, 5.558, 7.334], [0.684, 0.735, 0.244], [6.356, 9.479, 0.872], [3.435, 6.91, 3.122], [1.808, 6.839, 7.823], [9.846, 8.508, 7.657], [9.022, 9.088, 5.097], [10.0, 5.287, 1.85], [2.031, 2.835, 8.11], [0.616, 7.364, 3.203], [2.968, 4.486, 2.908], [9.877, 2.113, 5.287], [5.427, 5.362, 4.411], [5.303, 10.046, 5.371], [4.616, 7.552, 5.705], [4.8, 5.648, 1.194], [7.395, 3.995, 2.506], [7.094, 2.655, 7.988], [6.173, 2.438, 0.669], [8.268, 0.463, 6.824], [8.109, 3.917, 5.401]], "Si": [[8.597, 8.913, 6.753], [0.518, 3.452, 8.276], [7.458, 3.413, 0.958], [4.305, 0.381, 8.291], [9.998, 5.947, 3.345], [9.744, 3.711, 5.513], [7.745, 7.913, 4.668], [8.068, 6.502, 10.056], [3.999, 9.095, 5.69], [3.113, 7.99, 8.271], [0.722, 5.496, 0.444], [6.004, 0.233, 3.928], [7.512, 8.801, 1.932], [0.644, 7.731, 8.78], [6.204, 7.099, 7.651], [6.931, 9.302, 9.403], [2.212, 3.798, 4.165], [9.204, 0.815, 0.606], [3.373, 5.745, 1.943], [2.169, 10.064, 0.349], [8.197, 1.533, 8.148]], "Ta": [[3.619, 3.332, 7.314], [7.159, 4.871, 4.108]]}}, "structure_relaxed_by_dft": {"cubic_cell_side_angstrom": 10.109, "positions_angstrom": {"Al": [[3.91, 6.177, 4.881], [5.117, 1.069, 1.06], [8.705, 0.893, 5.067], [2.145, 7.95, 3.849], [4.106, 5.677, 9.691], [3.073, 0.655, 3.364], [1.547, 5.62, 6.299], [6.493, 4.239, 8.466]], "N": [[2.392, 5.828, 0.577], [4.577, 4.238, 8.605], [3.051, 4.437, 5.694], [8.408, 6.424, 4.036], [9.82, 6.678, 9.73], [7.5, 4.821, 9.97], [7.205, 7.653, 8.964], [8.202, 0.334, 9.376], [4.537, 7.101, 8.525], [0.226, 4.466, 6.942], [0.607, 4.624, 4.356], [7.26, 7.923, 6.34], [3.709, 0.628, 9.902], [6.841, 8.781, 3.477], [2.853, 9.418, 4.568], [3.469, 9.347, 7.328], [4.866, 0.829, 2.831], [1.945, 8.621, 9.463]], "O": [[9.653, 2.186, 8.218], [8.759, 9.836, 1.771], [2.322, 9.915, 1.965], [7.299, 1.206, 4.17], [0.479, 4.135, 9.742], [5.839, 9.945, 8.419], [8.742, 2.359, 0.945], [4.446, 1.667, 7.286], [2.191, 6.82, 5.249], [2.374, 2.214, 3.988], [7.843, 7.31, 1.356], [6.543, 5.557, 7.309], [0.675, 0.72, 0.261], [6.341, 9.453, 0.86], [3.487, 6.91, 3.138], [1.789, 6.865, 7.8], [9.826, 8.513, 7.676], [9.02, 9.095, 5.115], [10.014, 5.278, 1.877], [2.021, 2.899, 8.131], [0.654, 7.368, 3.194], [2.989, 4.478, 2.921], [9.872, 2.127, 5.288], [5.464, 5.356, 4.442], [5.341, 10.027, 5.379], [4.646, 7.527, 5.777], [4.814, 5.614, 1.203], [7.373, 3.992, 2.47], [7.103, 2.658, 7.967], [6.159, 2.443, 0.634], [8.26, 0.468, 6.818], [8.105, 3.94, 5.351]], "Si": [[8.578, 8.909, 6.77], [0.492, 3.476, 8.295], [7.442, 3.408, 0.925], [4.286, 0.376, 8.297], [10.033, 5.961, 3.353], [9.738, 3.725, 5.512], [7.751, 7.941, 4.652], [8.062, 6.499, 10.017], [4.032, 9.082, 5.7], [3.112, 7.982, 8.282], [0.725, 5.502, 0.47], [5.997, 0.252, 3.926], [7.493, 8.788, 1.917], [0.644, 7.72, 8.78], [6.147, 7.091, 7.597], [6.915, 9.293, 9.408], [2.259, 3.791, 4.184], [9.201, 0.819, 0.606], [3.402, 5.744, 1.969], [2.163, 10.049, 0.366], [8.195, 1.522, 8.147]], "Ta": [[3.616, 3.319, 7.324], [7.167, 4.892, 4.056]]}}, "run_times": ["a learned potential's quench at 7 K/ps in LAMMPS, 4 melts to a run, 4 runs (399 atoms): 4,236 to 4,315 s each on 4 vCPUs (AMD EPYC).", "a learned potential's quench of 6 small cells in LAMMPS (79 atoms): 242 s on 4 vCPUs (AMD EPYC).", "r²SCAN relaxation, 6 runs (76 to 82 atoms): 21 to 52 s each on 16 vCPUs (AMD EPYC, Intel Xeon).", "r²SCAN single point, 6 runs (76 to 82 atoms): 8 to 11 s each on 16 vCPUs (AMD EPYC, Intel Xeon).", "HSE06 single point, 6 runs (76 to 82 atoms): 16 to 31 s each on 16 vCPUs (AMD EPYC, Intel Xeon)."]}